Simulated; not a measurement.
{"title": "Diffusion of Cr through ordered Ti₂CN, as an interstitial", "series": ["Cr in conducting nitrides, between the sites", "Guests in ordered Ti₂CN, between the sites"], "method": "Plane-wave PAW DFT in our DFT code, in a neutral periodic cell of the ideal crystal, of fixed size, at 0 K, with no zero-point energy or spin–orbit coupling. The learned potential PET-OMat-S 1.0 proposed starting structures, and gives none of the values. r²SCAN relaxed them with quicker settings: a 2×2×2 k-mesh, a smearing of 0.2 eV, coarser grids, larger cores for a host's late metals, and plane waves that fade out around 390 eV. r²SCAN's energies are single points at those structures, on a 6×6×6 mesh (interpolated from a coarser one) with that cutoff at 510 eV and a search for lower electronic and magnetic states, and are extrapolated from a smearing of 0.1 eV to none. PBEsol, RPBE and optB86b-vdW gave single points on the coarse mesh, with spin only where r²SCAN has moments and with those structures stretched to each one's own lattice, and take r²SCAN's correction for the mesh.", "search": "The potential found 19 forms and tried 66 paths between them. r²SCAN then made 15 relaxations, screened the saddles that could matter by single points, and made 10 climbing-image elastic bands, from bent starts. No saddle's vibrations were calculated. The search lets the guest push out a host atom that stays near, but adds no other defect to the ideal crystal. This is diffusion through the perfect lattice, while in a real film grain boundaries are often much faster.", "definitions": "The migration barrier is the highest saddle of the lowest path found on which the guest can travel without end, over the defect's lowest form. The highest saddle over the guest's own element is the solution energy plus the barrier. The guest comes from body-centred cubic Cr, begun antiferromagnetic, whose atoms' moments, in μB, are 2.5 in r²SCAN, 0.0 in PBEsol, 1.4 in RPBE and 0.8 in optB86b-vdW. The host's formation energy takes its carbon from diamond. A relaxation volume is by how much the defect would swell the crystal at a fixed shape (which the bulk modulus also assumes), and directions are on the conventional cell's three axes.", "known_errors": "Interstitials' barriers in compounds haven't been checked against measurements. In tests, a final mesh 1.6 times as dense moved 9 barriers by 0.01 eV on average (0.4% of their size, and 0.03 eV at most), and 21 vacancies' formation energies by 0.03 eV on average (1.4% of their size, and 0.13 eV at most). Cells of twice the size moved 14 barriers by 0.09 eV on average (3.0% of their size, and 0.39 eV at most), and 12 vacancies' formation energies by 0.07 eV on average (2.3% of their size, and 0.29 eV at most). VASP in our DFT code's place moved 7 barriers by 0.01 eV on average (0.3% of their size, and 0.02 eV at most), and 4 vacancies' formation energies by 0.01 eV on average (0.3% of their size, and 0.02 eV at most). The search can miss a lower path or form. Of 53 routes that a test searched again, twice as hard and with other potentials, 4 ended with a saddle or a resting form over 0.1 eV lower, and 2 with one that much higher, by up to 23% of the barrier. ", "host": {"name": "ordered Ti₂CN", "structure": "rock salt with C and N in the γ-LiFeO₂ order, as a model of the random alloy", "space_group": "I4_1/amd (141)", "r²SCAN lattice constants, Å": [4.272, 4.272, 8.582], "r²SCAN bulk modulus, GPa": 280, "supercell": "128 sites, at least 12.08 Å from their images", "formation energy, eV per atom": {"r²SCAN": -1.54, "PBEsol": -1.47, "RPBE": -1.24, "optB86b-vdW": -1.49}, "r²SCAN mean Bader charges, e": {"Ti": 1.83, "C": -1.9, "N": -1.76}}, "values": {"migration barrier, eV": {"r²SCAN": 0.52, "PBEsol": 0.63, "RPBE": 0.51, "optB86b-vdW": 0.56}, "solution energy, eV": {"r²SCAN": 7.45, "PBEsol": 6.93, "RPBE": 6.76, "optB86b-vdW": 6.89}, "highest saddle over the guest's own element, eV": {"r²SCAN": 7.97, "PBEsol": 7.57, "RPBE": 7.27, "optB86b-vdW": 7.45}, "directions": "That barrier is for travel along [1 0 0] or any equivalent.", "migration barrier in all three dimensions, eV": {"r²SCAN": 1.03, "PBEsol": 1.03, "RPBE": 0.99, "optB86b-vdW": 0.99}, "agreement": "r²SCAN, PBEsol, RPBE and optB86b-vdW put the migration barrier from 0.51 to 0.63 eV, a spread of 23% of r²SCAN's value."}, "rates": {"about": "Each is log₁₀ of a rate in s⁻¹, as ν exp(−E/kT) with that functional's energy. ν is 6.4 THz, the frequency in a sine-shaped well of the limiting hop's r²SCAN height, length and mass. That leaves out the entropy and the number of equivalent hops, which can add two or more decades, and an error of 0.1 eV is 0.75 decades at 400 °C.", "one interstitial's passages over the highest saddle": {"100 °C": {"r²SCAN": 5.8, "PBEsol": 4.3, "RPBE": 6.0, "optB86b-vdW": 5.3}, "400 °C": {"r²SCAN": 8.9, "PBEsol": 8.1, "RPBE": 9.0, "optB86b-vdW": 8.6}, "800 °C": {"r²SCAN": 10.4, "PBEsol": 9.8, "RPBE": 10.4, "optB86b-vdW": 10.2}}}, "the lowest form, in r²SCAN": {"form": "The guest lies off the sites, 0.92 Å from the nearest. Empty or shared site: Ti (0.9 Å from the guest). An atom of Ti (1.9 Å from the guest) lies off the sites, 1.87 Å from an atom of N.", "guest's nearest atoms' distances, Å": {"N": [1.82], "C": [1.83, 2.15, 2.16], "Ti": [1.9, 2.32]}, "guest's Bader charge, e": 0.82, "guest's Bader volume, Å³": 8.3, "guest's moment, μB": 0.0, "relaxation volume, Å³": 17.5, "atoms around the guest (x y z from it, Å)": "N 0.00 -1.69 0.67; C 0.00 0.66 -1.70; Ti 0.00 1.37 1.32; C -1.95 0.66 0.64; C 1.95 0.66 0.64; Ti 0.00 -1.60 -1.68; Ti -2.12 0.68 -1.53; Ti 2.12 0.68 -1.53; Ti 2.14 -1.50 0.69; Ti -2.14 -1.50 0.69; N 2.14 -1.51 -1.54; N -2.14 -1.51 -1.54; N 0.00 0.63 3.06; N 0.00 3.10 0.60; Ti 0.00 -1.47 2.84; Ti 0.00 2.82 -1.51"}, "the highest saddle, in r²SCAN": {"on a hop in which": "the guest moves 1.08 Å", "guest's nearest atoms' distances, Å": {"N": [1.8, 2.18], "C": [1.87, 1.91], "Ti": [2.07, 2.23, 2.29]}, "guest's Bader charge, e": 0.83, "guest's Bader volume, Å³": 7.8, "guest's moment, μB": 0.33, "relaxation volume, Å³": 18.9, "atoms around the guest (x y z from it, Å)": "N 0.74 1.38 0.88; C 0.71 -0.98 -1.42; C -1.41 -0.98 0.83; Ti 0.90 -1.42 1.20; N -1.36 1.13 -1.27; Ti 0.86 1.34 -1.56; Ti -1.63 1.31 0.95; Ti -1.53 -1.09 -1.45; C 2.88 -1.00 0.86; Ti 2.85 1.16 0.86; Ti 2.84 -0.98 -1.28; N 0.72 -0.98 3.09; Ti 0.71 1.20 3.01; N 2.87 1.18 -1.34; N 0.71 -3.28 0.81; Ti -1.45 -0.98 2.98; Ti 0.72 -3.14 -1.37"}, "path": {"about": "Energies here are r²SCAN's with the quicker settings, over form A, which is the lowest with the final ones. These hops can be repeated without end, and each round advances the guest by 2.14 Å along [1 0 0] on average.", "forms": {"A": {"energy, eV": 0.0, "form": "The guest lies off the sites, 0.92 Å from the nearest. Empty or shared site: Ti (0.9 Å from the guest). An atom of Ti (1.9 Å from the guest) lies off the sites, 1.87 Å from an atom of N."}, "B": {"energy, eV": 0.28, "form": "The guest lies off the sites, 1.38 Å from the nearest."}}, "hops": [{"from": "A", "to": "B", "in which": "the guest moves 1.08 Å", "top, eV": 0.52}, {"from": "B", "to": "A", "in which": "the guest moves 1.08 Å", "top, eV": 0.52}]}, "run_times": ["r²SCAN relaxation of the perfect supercell, in our DFT code (128 atoms): 63 s on 16 vCPUs (AMD EPYC).", "r²SCAN single points at the full cutoff, on the fine mesh with a search for lower electronic states, and on the coarse mesh, in our DFT code (128 atoms): 909 s on 16 vCPUs (AMD EPYC).", "single points in PBEsol, RPBE, optB86b-vdW, in our DFT code (128 atoms): 143 s on 8 vCPUs (AMD EPYC).", "relaxations of a reference crystal or molecule in each functional, in our DFT code, 10 runs (2 to 8 atoms): 5 to 119 s each on 8 vCPUs (AMD EPYC).", "a search for forms and paths with the learned potential PET-OMat-S 1.0, which only proposes structures (129 atoms): 2,013 s on 8 vCPUs (AMD EPYC).", "a stretch of the search for the lowest path, which is many r²SCAN relaxations and elastic bands, in our DFT code (129 atoms): 830 s on one H100.", "r²SCAN single points at the full cutoff, on the fine mesh with a search for lower electronic states, and on the coarse mesh, in our DFT code, 3 runs (129 atoms): 32 to 38 s each on one H100.", "single points in PBEsol, RPBE, optB86b-vdW, in our DFT code (129 atoms): 70 s on one H100."]}